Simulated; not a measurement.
{"formula": "Sr2CeOsO6", "space_group": "P2_1/c", "property": "magnetic ground state among collinear orders", "method": {"name": "r²SCAN", "program": "dft", "known_error": "On insulators without a U in our tests, it told rightly whether a magnet has a net moment or is an antiferromagnet in 124 of 135, missed measured ordered moments by 0.4 μB on average, and gave an order to 9 of 22 that really have none. Its competing phases and elements may have used any of our builds. Put on one zero, their energies agreed within 0.13 meV per atom in nine of ten, but about one magnetic run in fifty ended in another state."}, "notes": ["The moments are spins alone, and a site's is that within a sphere whose radius is about 0.4 of its atom's shortest bond. That holds only a third to three quarters of a 4d or 5d ion's spin.", "A label such as O1 counts that element's sites, in the structure's order.", "The values with spin–orbit coupling rest on a further run, with no atom moved and the spins started along c. All the others leave it out.", "The ground state's band edges weren't searched for again with spin–orbit coupling, so its gap with that may be too wide. The ground state's two gaps alone don't show whether spin–orbit coupling has inverted the bands.", "The magnetic orders were compared without spin–orbit coupling, which is strong on Os, and can change which is lowest."], "caution": "Some of these results are doubtful; see the notes after them.", "values": {"magnetic_order": "antiferromagnetic", "kind_of_order_is_decided_in_this_method": false, "net_moment_μB_per_formula_unit": 0.0, "site_moments_μB": {"Ce": [0.14, -0.14, 0.03, -0.03], "Os": [1.0, -1.0, 0.94, -0.94], "O1": [0.05, -0.05], "O2": [0.09, -0.09], "O3": [0.04, -0.04]}, "with_spin_orbit": {"sizes_of_spin_moments_μB": {"Os": 0.91}}, "without_it_on_the_same_k_points": {"sizes_of_spin_moments_μB": {"Os": 0.97}}, "list_of_orders": [{"order": "parallel spins", "energy_meV_per_magnetic_atom": 0}, {"order": "spins opposed in all of the Os–Os pairs at 5.82 Å, all at 5.84 Å and none at 5.89 Å", "energy_meV_per_magnetic_atom": 2.4}, {"order": "spins opposed in 3/4 of the Os–Os pairs at 5.82 Å, all at 5.84 Å and 1/3 at 5.89 Å", "energy_meV_per_magnetic_atom": 2.9}, {"order": "the ground state's order (spins opposed in half of the Os–Os pairs at 5.82 Å, all at 5.84 Å and 2/3 at 5.89 Å)", "energy_meV_per_magnetic_atom": 3.7}]}, "structure": {"cell": {"a": 5.833, "b": 5.872, "c": 10.066, "beta": 124.56}, "sites": [["Sr", "4e", 0.2618, 0.0413, 0.7533], ["Ce", "2a", 0, 0, 0], ["Os", "2d", 0.5, 0, 0.5], ["O", "4e", 0.1877, 0.0164, 0.2642], ["O", "4e", 0.2668, 0.6921, 0.0391], ["O", "4e", 0.3454, 0.221, 0.0401]], "relaxed_in": "r²SCAN", "starting_structure": "a guess, made by putting other elements into another crystal's structure, and relaxing or resizing it with learned potentials"}, "ground_state": {"method": "r²SCAN", "program": "dft", "energy_above_hull_meV_per_atom": 52}, "notes_on_the_results": {"notes": ["The lowest orders lie so close that the rougher and the final runs rank them differently, so the kind of order isn't decided.", "By their coarse meshes of k-points, the list's energies can be several meV off.", "Spins are opposed in 2/3 of the Os–Os pairs at 5.83 Å and in all at 5.87 Å. The spins form alternating (1 1 −1) layers, 4.1 Å apart.", "This is the lowest state found from ten collinear starts. The list's distances and energies, per Os, are from rougher runs with fewer k-points, on the structure relaxed from parallel spins. With the two compared states relaxed and with the full k-points, this state lies 1.6 meV per Os below parallel spins. The list leaves out further states, from +4.3 up.", "Without a U, the gap in r²SCAN of a compound with moments on an open d shell can be several times too narrow."]}}